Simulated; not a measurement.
{"film": "amorphous In–Ga–Zn oxide (In:Ga:Zn = 1:1:4)", "defect": "one added O", "series": "Added O atoms in amorphous In–Ga–Zn oxide (In:Ga:Zn = 1:1:4), from site to site", "method": "Plane-wave PAW DFT in our DFT code, at the one k-point (¼, ¼, ¼) and at the film's own fixed lattice. r²SCAN found the structures, with the middle of a smooth cutoff at 330 eV in the searches and then at 540 eV. HSE06, DD-PBE0 and HISS are single points at those structures, at 510 eV. DD-PBE0 has 1/ε∞ = 0.272 of exact exchange, by the film's calculated ε∞, and HISS is a double range-separated hybrid. An even number of electrons was relaxed without spin, and then tested for a lower magnetic state in r²SCAN, but in the hybrids only at a peroxide's saddles with a narrow gap. \"HSE06, relaxed\" is no single point, but has each structure converged again in HSE06. At each charge DFT relaxed starting structures about the site. Where a first round of those gave a form of the wanted sort, with an even number of electrons, a learned potential proposed more. The lowest form of that sort was taken, which needn't be the lowest in the cell. Where hops were searched, it then settled, step by step, into any lower minimum that it reaches with its charge kept, either over less than 0.2 eV or, if that minimum is no hop away, by a way no higher than its lowest hop. The film wasn't annealed about it. At −2 the added O is an oxide ion like the rest, and is taken to be the one that is left over when all O are matched to the perfect film's sites by the least movement. At 0 two O are bonded, as a peroxide. The first starts lay within about 3.5 Å of the chosen O, and were followed wherever they relaxed to. The charge −1, which has one hole within 4.2 Å of the added O, was searched from their forms. A single hole counts as trapped if two atoms have at least 0.45 of its spin in r²SCAN, by Hirshfeld's moments. r²SCAN tends to spread a hole, and to distort the film too little about it. It may find none where a hybrid would, and the hybrids' single points may bind one too weakly. That, or a missed form, would make the correlation energy U too low. So a hole was also relaxed in HSE06 directly, with the metals pushed back from one O near the defect, and the spin set there. It began from r²SCAN's lowest minimum, or from the form with no hole, and r²SCAN's starts may include its result. In \"HSE06, relaxed\", levels and comparisons between sites take the lower of the two forms, unless that hole went over 4.2 Å away. Where it's over 0.1 eV the lower, those comparisons leave out the other methods' values that involve this charge, as a film's means always do. They leave out those values in every method where HSE06's hole didn't stay at the defect, and r²SCAN's lies over 0.2 eV above one that spread or went elsewhere. A hop moves the defect by over 1.5 Å, or changes which anions are bonded to each other. It keeps its charge all the way, and in r²SCAN has a barrier back of at least 0.15 eV. Ways on which the charge leaves for a band weren't aimed at, and don't count. An oxide ion often moves by pushing on the next, so any O within 3 Å of it may make that move. But where the spare's own place moves no more than 1.5 Å, it's called a rearrangement, and isn't ranked among the ion's hops. A peroxide's paths were searched without spin, so a lower one on which its two holes part would be missed. A hop's barrier is r²SCAN's highest saddle over the start, with no zero-point energy or correction for images. Where it has several, those within 0.1 eV of that one were tested too, and some lower ones, as where its prefactor is large. So was every saddle at which a peroxide's bond is over 1.6 Å long, or shared with a third O, as the hybrids raise those. Its rate adds the waiting time over any of them that lengthens the wait by a quarter or more in some method. An untested one may still be the slowest. A rate is along that one way, and counts no time in any minimum but the start. A hop's end may fall further. A single hop may be undone, so these aren't the activation energies of diffusion. Climbing-image nudged elastic bands (NEBs) ran towards the likeliest neighbouring minima. A saddle was sought at each hump, and any that converged was relaxed down both sides, until saddles, or NEBs with no hump, joined the two ends, or a few rounds had run. The lowest hops found are given, with each sort of end in turn. Rates are from harmonic transition-state theory with quantum modes and no thermal expansion, times Skodje and Truhlar's tunnelling factor for a parabolic barrier. A prefactor is one saddle's rate divided by exp(−barrier/kT), so it includes the zero-point energy, which the barrier leaves out. Every method's rate has r²SCAN's prefactor, in which any other mode within 15 cm⁻¹ of zero counts as 15. The modes are the whole cell's, at the lower cutoff. Structures and charges are r²SCAN's. A way that was still unjoined after a few rounds of NEBs was dropped, unless those put it under every joined hop, in which case more were run. In, Ga and Zn count as bonded to O, F or N within 2.65, 2.35 and 2.5 Å, and to Cl within 0.35 more. Two anions are bonded within 2.1 Å, or 2.3 with Cl. A metal's count of O leaves out an added O₂. Its bond to O is broken or made if it passes that length by 0.15 Å on both sides.", "film's_making": "The film is modelled by 6 cubic, periodic and stoichiometric cells of 156 atoms, with no surface and no hydrogen of their own. A learned potential cooled each from a melt, at 10 K/ps from 1,900 to 700 K, at no pressure. 2 more of this film's cells were dropped for beginning to crystallise. r²SCAN relaxed the cells to zero pressure, though a cube keeps a shear stress of about 1 GPa, and aged them: it put a vacancy (neutral, and +2) or a proton at each O, or a hydride beside each metal atom, relaxed, undid that and relaxed again, and kept any form that was over 0.04 eV lower with no O–O or metal–metal bond. A wider search can still find lower ones. A sputtered or ALD film isn't made so, and its structure may differ.", "known_errors": "At 14 sites of seven such defects in two compositions, r²SCAN's search was repeated with about twice the starts and paths. Two, of F and Cl in an O's place, found lower starts and hadn't ended. Of the others' 14 lowest barriers, eight stayed within 0.05 eV, and six fell, by 3 to 23%, so a lower hop is often missed. Converged again in cells four times as large, in r²SCAN at the lower cutoff, 13 barriers moved by 0.06 eV (root mean square; 4% of their mean), and one of them by about 20%. Another, which moves 26 atoms, didn't converge there. At the same structures, 94 r²SCAN barriers, none of them O₂'s, differed in VASP by 0.05 eV (root mean square; 4% of their mean), and the oxide ion's by 9%. Against the RPA at the same structures, 131 barriers of F, Cl, N₂ and the oxide ion differed by 8% in r²SCAN, 4% in HSE06, 5% in DD-PBE0 and 14% in HISS (root mean squares, over their mean of 1.3 eV). But 31 of a peroxide were on average 5% under the RPA's in r²SCAN, and 28% over it in HSE06, 33% in DD-PBE0 and 55% in HISS. These defects' prefactors weren't tested, and nor was the harmonic approximation.", "lab_check": "We know of no measured barrier or rate that is surely this defect's, so these values are unchecked.", "cell": {"atoms": "In12 Ga12 Zn48 O84", "side_Å": 12.52, "film's_density_g/cm³": 5.7}, "site": "cell 4, site 118, an O that was chosen at random, apart from its cell's others", "charges": [{"charge": "−2", "start": {"it_is": "an oxide ion", "its_anions": [{"atom": "O", "its_metals_(and_how_many_O_each_has)": "Zn at 1.92 Å (5 O), Zn at 1.99 Å (4 O), Zn at 2.04 Å (4 O), In at 2.22 Å (5 O)", "Bader_charge_e": -1.29}]}, "other_charges'_lowest_forms,_with_electrons_at_the_conduction_edge": {"0": {"away_Å": 4.9, "over_this_start,_with_that_move_but_no_barrier_eV": {"r²SCAN": 2.81, "HSE06": 3.21, "DD-PBE0": 3.98, "HISS": 4.02, "HSE06, relaxed": 3.23}}, "−1": {"away_Å": 0.0, "over_this_start,_with_that_move_but_no_barrier_eV": {"HSE06, relaxed": 1.8}}}, "search": "22 relaxations at neighbouring places, 20 NEBs and 19 saddles, some of which may be the same", "hops": [{"hop": "the spare oxide ion moves on", "the_spare's_place_moves,_whichever_O_takes_it,_by_Å": 4.45, "saddles_on_the_way": 4, "film's_change": {"furthest_move": "O by 2.47 Å", "move_over_0.5_Å": "3 O, 2 Ga and 2 Zn", "bonds_broken": "1 In–O, 4 Ga–O and 5 Zn–O", "bonds_made": "4 Ga–O and 4 Zn–O"}, "saddle": {"its_unstable_mode_moves_most": "O", "moving_O's_metals": "Ga at 1.85 Å (4 O), Zn at 1.90 Å (4 O), Zn at 2.17 Å (5 O), Zn at 2.35 Å (4 O), Zn at 2.41 Å (5 O)", "atoms_within_3.5_Å_of_the_moving_O_xyz": "O 0.00 0.00 0.00; Ga -0.78 -0.25 1.66; Zn 0.61 1.75 -0.45; Zn 0.78 -1.99 -0.35; Zn -1.71 -0.81 -1.39; Zn 2.17 0.23 1.03; O -1.16 -2.03 1.23; O -0.85 0.19 -2.75; O 2.04 -1.71 1.12; O -1.99 1.08 1.86; O 2.83 0.83 -0.77; O 1.60 2.37 1.07; O 1.97 -1.67 -1.90; O 0.11 -0.54 3.27; O -0.84 -2.44 -2.10; O 0.74 2.56 -2.15; O -3.26 -1.01 -0.21", "imaginary_wavenumber_cm⁻¹": 55}, "end": {"it_is": "an oxide ion", "its_anions": [{"atom": "O", "its_metals_(and_how_many_O_each_has)": "Zn at 1.99 Å (4 O), Zn at 2.01 Å (4 O), Zn at 2.02 Å (4 O), Zn at 2.08 Å (5 O)", "Bader_charge_e": -1.28}]}, "end_over_the_start_eV": {"r²SCAN": 0.23, "HSE06": 0.14, "DD-PBE0": 0.1, "HISS": -0.13, "HSE06, relaxed": 0.14}, "barrier_eV": {"r²SCAN": 1.22, "HSE06": 1.19, "DD-PBE0": 1.18, "HISS": 1.15}, "barrier's_range_across_methods": {"eV": 0.07, "percent_of_their_mean": 6}, "zero-point_change_eV": 0.02, "rates": {"100 °C": {"prefactor_THz": 2.9, "log10_of_the_rate_per_second": {"r²SCAN": -4.0, "HSE06": -3.7, "DD-PBE0": -3.4, "HISS": -3.1}, "range_in_decades": 0.9}, "250 °C": {"prefactor_THz": 3.3, "log10_of_the_rate_per_second": {"r²SCAN": 0.8, "HSE06": 1.0, "DD-PBE0": 1.2, "HISS": 1.4}, "range_in_decades": 0.7}, "400 °C": {"prefactor_THz": 3.6, "log10_of_the_rate_per_second": {"r²SCAN": 3.4, "HSE06": 3.6, "DD-PBE0": 3.7, "HISS": 3.9}, "range_in_decades": 0.5}}, "notes": ["At the saddle, a run in relaxed HSE06 failed."]}, {"hop": "the spare oxide ion moves on", "the_spare's_place_moves,_whichever_O_takes_it,_by_Å": 3.26, "saddles_on_the_way": 1, "film's_change": {"furthest_move": "O by 2.04 Å", "move_over_0.5_Å": "4 O, 4 Zn and 1 Ga", "bonds_broken": "2 In–O, 1 Ga–O and 9 Zn–O", "bonds_made": "2 In–O, 1 Ga–O and 6 Zn–O"}, "saddle": {"its_unstable_mode_moves_most": "Zn", "moving_O's_metals": "Ga at 1.86 Å (4 O), Zn at 1.94 Å (4 O), Zn at 1.94 Å (4 O)", "atoms_within_3.5_Å_of_the_moving_O_xyz": "O 0.00 0.00 0.00; Ga 0.71 -0.15 -1.71; Zn -1.36 1.34 0.32; Zn 0.92 -0.10 1.70; O -0.30 -1.61 -2.18; O -2.61 0.47 -1.17; Zn -1.38 -2.48 0.63; O 2.18 -1.60 1.27; O 2.31 1.28 1.42; O -0.27 2.98 0.15; O 2.50 -0.63 -1.74; O -0.46 -0.29 3.13; O 0.60 1.14 -3.03; O -2.60 1.19 1.79", "imaginary_wavenumber_cm⁻¹": 80}, "end": {"it_is": "an oxide ion", "its_anions": [{"atom": "O", "its_metals_(and_how_many_O_each_has)": "Ga at 1.93 Å (4 O), Zn at 2.00 Å (4 O), Zn at 2.00 Å (4 O), Zn at 2.00 Å (5 O)", "Bader_charge_e": -1.29}]}, "end_over_the_start_eV": {"r²SCAN": 0.8, "HSE06": 0.8, "DD-PBE0": 0.8, "HISS": 0.77, "HSE06, relaxed": 0.8}, "barrier_eV": {"r²SCAN": 1.26, "HSE06": 1.33, "DD-PBE0": 1.35, "HISS": 1.42, "HSE06, relaxed": 1.32}, "barrier's_range_across_methods": {"eV": 0.16, "percent_of_their_mean": 12}, "zero-point_change_eV": -0.04, "rates": {"100 °C": {"prefactor_THz": 45.0, "log10_of_the_rate_per_second": {"r²SCAN": -3.4, "HSE06": -4.3, "DD-PBE0": -4.6, "HISS": -5.5, "HSE06, relaxed": -4.2}, "range_in_decades": 2.1}, "250 °C": {"prefactor_THz": 42.0, "log10_of_the_rate_per_second": {"r²SCAN": 1.5, "HSE06": 0.8, "DD-PBE0": 0.6, "HISS": 0.0, "HSE06, relaxed": 0.9}, "range_in_decades": 1.5}, "400 °C": {"prefactor_THz": 41.0, "log10_of_the_rate_per_second": {"r²SCAN": 4.2, "HSE06": 3.7, "DD-PBE0": 3.5, "HISS": 3.0, "HSE06, relaxed": 3.7}, "range_in_decades": 1.2}}}], "barriers_of_the_other_hops_that_were_found,_in_r²SCAN_at_the_lower_cutoff_eV": [1.31, 1.61, 1.84, 2.53]}, {"charge": "0", "start": {"it_is": "a peroxide ion", "bonds": ["O–O at 1.478 Å"], "its_anions": [{"atom": "O", "its_metals_(and_how_many_O_each_has)": "Ga at 1.87 Å (4 O), Zn at 2.01 Å (4 O)", "Bader_charge_e": -0.73}, {"atom": "O", "its_metals_(and_how_many_O_each_has)": "In at 2.10 Å (6 O), Ga at 2.16 Å (5 O)", "Bader_charge_e": -0.67}]}, "other_charges'_lowest_forms,_with_electrons_at_the_conduction_edge": {"−1": {"away_Å": 4.9, "over_this_start,_with_that_move_but_no_barrier_eV": {"HSE06, relaxed": -1.43}}, "−2": {"away_Å": 4.9, "over_this_start,_with_that_move_but_no_barrier_eV": {"r²SCAN": -2.81, "HSE06": -3.21, "DD-PBE0": -3.98, "HISS": -4.02, "HSE06, relaxed": -3.23}}}, "search": "36 relaxations at neighbouring places, 15 NEBs and 16 saddles, some of which may be the same", "hops": [{"hop": "the O–O bond passes to another pair of O", "saddles_on_the_way": 1, "film's_change": {"furthest_move": "O by 2.34 Å", "move_over_0.5_Å": "4 O and 1 Zn", "bonds_broken": "3 Ga–O and 2 Zn–O", "bonds_made": "2 Ga–O and 5 Zn–O"}, "saddle": {"its_unstable_mode_moves_most": "O", "bonds": ["O–O at 1.943 Å", "O–O at 1.892 Å"], "its_anions": [{"atom": "O", "its_metals_(and_how_many_O_each_has)": "Ga at 2.05 Å (5 O), Zn at 2.07 Å (5 O)", "Bader_charge_e": -0.71}, {"atom": "O", "its_metals_(and_how_many_O_each_has)": "Zn at 1.91 Å (4 O), Ga at 1.92 Å (5 O), Zn at 2.22 Å (5 O), Zn at 2.36 Å (5 O)", "Bader_charge_e": -1.06}, {"atom": "O", "its_metals_(and_how_many_O_each_has)": "Ga at 1.86 Å (4 O), Zn at 2.04 Å (4 O), In at 2.13 Å (6 O)", "Bader_charge_e": -1.03}], "moving_O's_metals": "Ga at 2.05 Å (5 O), Zn at 2.07 Å (5 O)", "atoms_within_3.5_Å_of_the_moving_O_xyz": "O 0.00 0.00 0.00; O -0.86 -1.45 0.86; O 0.92 1.42 -0.95; Ga 0.64 1.71 0.92; Zn -1.17 0.88 -1.47; Zn 0.68 -2.43 -0.07; Zn 1.57 0.16 -2.24; O 1.52 0.63 2.22; Ga -2.49 -1.38 -0.04; O -2.82 0.25 -0.73; O 1.79 -1.64 -1.63; In -0.01 -1.02 2.76; O -0.53 -0.37 -2.99; O -0.92 2.63 1.28; O 1.66 -2.04 1.58; In 3.15 -0.58 1.23", "imaginary_wavenumber_cm⁻¹": 226}, "end": {"it_is": "a peroxide ion", "bonds": ["O–O at 1.513 Å"], "its_anions": [{"atom": "O", "its_metals_(and_how_many_O_each_has)": "Ga at 1.88 Å (4 O), Zn at 2.01 Å (4 O)", "Bader_charge_e": -0.74}, {"atom": "O", "its_metals_(and_how_many_O_each_has)": "Zn at 1.91 Å (4 O), Zn at 2.19 Å (5 O), Zn at 2.48 Å (5 O)", "Bader_charge_e": -0.71}]}, "end_over_the_start_eV": {"r²SCAN": 0.46, "HSE06": 0.48, "DD-PBE0": 0.48, "HISS": 0.47}, "barrier_eV": {"r²SCAN": 0.9, "HSE06": 1.29, "DD-PBE0": 1.35, "HISS": 1.65, "HSE06, relaxed": 1.27}, "barrier's_range_across_methods": {"eV": 0.75, "percent_of_their_mean": 58}, "zero-point_change_eV": -0.05, "rates": {"100 °C": {"prefactor_THz": 63.0, "log10_of_the_rate_per_second": {"r²SCAN": 1.7, "HSE06": -3.6, "DD-PBE0": -4.4, "HISS": -8.5, "HSE06, relaxed": -3.4}, "range_in_decades": 10.2}, "250 °C": {"prefactor_THz": 50.0, "log10_of_the_rate_per_second": {"r²SCAN": 5.1, "HSE06": 1.3, "DD-PBE0": 0.7, "HISS": -2.2, "HSE06, relaxed": 1.4}, "range_in_decades": 7.3}, "400 °C": {"prefactor_THz": 46.0, "log10_of_the_rate_per_second": {"r²SCAN": 6.9, "HSE06": 4.0, "DD-PBE0": 3.6, "HISS": 1.3, "HSE06, relaxed": 4.1}, "range_in_decades": 5.6}}, "notes": ["At the end, relaxing in HSE06 led to another structure, with a move of 0.7 Å, so that has no value."]}], "barriers_of_the_other_hops_that_were_found,_in_r²SCAN_at_the_lower_cutoff_eV": [1.02, 1.07, 1.28, 1.47, 1.69, 1.72], "notes": ["r²SCAN's search also met a minimum 0.17 eV under the start, with the defect 3.4 Å away and 9 of the atoms moved by over 0.5 Å.", "In r²SCAN, HSE06, DD-PBE0, HISS and relaxed HSE06, another charge's lowest form lies under the top of every hop that was found, so it may sooner change its charge in a film that has free electrons. Doing so in place may take more."]}], "note_on_the_runs": "A run of rough relaxations has up to four, with the time of all and the steps of the longest.", "run_times": ["rough r²SCAN relaxations of a search, in our DFT code, 15 runs (157 atoms): 264 to 1,679 s each on 4 vCPUs (AMD EPYC, AMD EPYC 9755, Intel Xeon).", "rough r²SCAN bands, with their saddles and descents, in our DFT code, 35 runs (157 atoms): 216 to 5,629 s each on 4 vCPUs (AMD EPYC, AMD EPYC 9755, Intel Xeon).", "r²SCAN saddle search and single point, in our DFT code, 3 runs (157 atoms): 397 to 437 s each on 8 vCPUs (AMD EPYC 9755, Intel Xeon).", "single points in HSE06, DD-PBE0, HISS, with the search for lower states, in our DFT code, 6 runs (157 atoms): 36 to 53 s each on one H100.", "r²SCAN relaxation and single point, in our DFT code, 3 runs (157 atoms): 152 to 359 s each on 8 vCPUs (AMD EPYC, Intel Xeon).", "HSE06 relaxation and single point, in our DFT code, 3 runs (157 atoms): 20 to 37 s each on one H100.", "the whole cell's rough r²SCAN force constants, by finite differences, in our DFT code, 3 runs (157 atoms): 151 to 182 s each on one H100.", "the whole cell's rough r²SCAN force constants, by finite differences, in our DFT code, 2 runs (157 atoms): 11,663 to 13,217 s each on 4 vCPUs (AMD EPYC).", "HSE06 saddle search and single point, in our DFT code, 2 runs (157 atoms): 29 to 30 s each on one H100."]}